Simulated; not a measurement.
{"subject": "Diffusion of W's own atoms along the Σ3 (112)[1-10] symmetric tilt boundary of W (bcc)", "series": ["Solutes and the host's own atoms diffusing along the Σ3 (112)[1-10] symmetric tilt boundary of W (bcc), in which the moving element changes", "Diffusion of the host's own atoms along grain boundaries of W (bcc), in which the boundary changes", "Diffusion of the host's own atoms along the Σ3 (112)[1-10] symmetric tilt boundary of metals, in which the host changes"], "method": "Plane-wave PAW r²SCAN, at a cutoff of 330 eV, with no spin–orbit coupling, zero-point energy, tunnelling or entropy. The periodic cell has 120 sites and one defect, 9.0 Å from its images. Its size is fixed, as are the atoms at its second boundary, 13.0 Å away. The perfect crystal's cell has 128 sites, and meshes that are about as dense. A learned potential proposed the defect's forms and the hops between them, some of several atoms at once, within about 4.5 Å of the boundary. An optimiser of ours then relaxed on r²SCAN's forces the forms that might be lowest, and the forms and saddles of the lowest routes, aiming at 0.03 eV/Å, on 6 k-points and with a Gaussian smearing of 0.25 eV. Those runs had no spin. Hops in which atoms pass from site to site in a ring round the cell were left out. Each relaxed hop was traced from end to end, in steps that move no atom by more than about 1 Å, so a short one may have no points but its ends and its top. No frequencies were calculated. Each energy is a single point on 30 k-points, with a search for lower electronic states, extrapolated from a smearing of 0.15 eV. There the program solves a few k-points and interpolates to the rest, and the search's trials take a coarser mesh. The other methods are such single points on r²SCAN's deciding structures, on 30 k-points, scaled to their own volume of W: PBEsol (330 eV, lengths × 0.9952) and RPBE (330 eV, lengths × 1.0091). Lengths, charges and moments are r²SCAN's. A route is a chain of hops that carries the defect on without end, at least partly along the named direction, and its migration barrier is its highest point over that defect's lowest form. An activation energy adds the cost of forming that defect, with the host's atoms taken from or given to the perfect crystal.", "known_errors": "In random cases without a gap, a second search, twice as hard and on another potential, changed the easiest direction's value by 0.03 eV on average (2% of the mean value), and by over 0.1 eV in 4 of 32, and the other direction's by 0.02 eV on average (1% of the mean value), and by over 0.1 eV in 3 of 32. In tests, mostly of metals' grain boundaries, a new search in a cell of about twice the area changed the easiest direction's value by 0.15 eV on average (8% of the mean value), and by over 0.1 eV in 7 of 12, and the other direction's by 0.13 eV on average (6% of the mean value), and by over 0.1 eV in 3 of 11. One ordered boundary or interface at 0 K isn't a real one, which is more disordered and has many routes.", "lab_check": "This sort missed its lab check, of activation energies in metals. Differences between guests in one metal were off by 0.41 eV, or 148% of their measured size. Differences between metals' self-diffusion were off by 0.50 eV, or 54% of their measured size. Most guests' measurements are of the triple product, which includes segregation, and were compared with the route's top over the guest in the perfect crystal. The median of three of our higher-energy boundaries stood for a polycrystal. Each was taken in its easiest direction, though a real polycrystal needs the harder ones too.", "clean_boundary": {"method": "r²SCAN", "crystal": "bcc", "sigma": 3, "disorientation_deg": 60.0, "energy_J_m2": 0.831, "excess_volume_A": 0.09, "work_of_separation_J_m2": 6.65, "roomiest_hole_radius_A": 1.97, "roomiest_hole_radius_in_the_bulk_A": 1.77, "repeat_in_coincidence_cells": 1, "found_by": "A search of 3,727 trials on interatomic potentials, ranked by the learned PET-MAD, varied the grains' slide, the boundary's number of atoms and its repeat, at the crystal's composition. r²SCAN relaxed the lowest candidates, and this is the lowest of those that ended soundly, or the simplest that ties with it."}, "in_the_perfect_crystal": [{"defect": "the W vacancy", "searched": {"PET-MAD": {"starts": 5, "forms": 1, "paths": 2}, "r²SCAN": {"forms": 1, "paths": 1}}, "forms": [{"form": "A", "emptiest_W_site_before_it_was_emptied": {"neighbours_A": {"W": [2.74, 2.74, 2.74, 2.74, 2.74, 2.74, 2.74, 2.74, 3.17, 3.17, 3.17, 3.17, 3.17, 3.17]}, "next_atom_beyond_those_A": 4.48, "Voronoi_volume_A3": 15.9}, "nearest_atom_to_that_site_now_A": 2.72, "over_the_lowest_form_eV": {"r²SCAN": 0.0}}], "formation_energy_eV": {"r²SCAN": 3.56, "PBEsol": 3.39, "RPBE": 3.18}, "main_hops": [{"hop": 1, "between_forms": ["A", "A"], "atoms_that_move_A": [["W", 2.7]], "W_at_the_top": {"neighbours_A": {"W": [2.67, 2.67, 2.67, 2.68, 2.68, 2.68]}, "next_atom_beyond_those_A": 3.37, "Voronoi_volume_A3": 19.6, "Bader_charge_e": 0.11}, "top_over_its_two_ends_eV": {"r²SCAN": [1.92, 1.92]}, "top_over_the_lowest_form_eV": {"r²SCAN": 1.92}}], "lowest_route_in_any_direction": {"hops_in_a_repeat": 1, "repeat_A": 2.74, "highest_hop": 1, "migration_barrier_eV": {"r²SCAN": 1.92, "PBEsol": 1.76, "RPBE": 1.69}}}, {"defect": "the W interstitial", "searched": {"PET-MAD": {"starts": 35, "forms": 3, "paths": 283}, "r²SCAN": {"forms": 3, "paths": 4, "further_tops_looked_at": 34}}, "forms": [{"form": "A", "W_atom_farthest_off_a_site": {"neighbours_A": {"W": [2.24, 2.29, 2.51, 2.64, 2.64, 2.77, 2.77]}, "next_atom_beyond_those_A": 3.02, "Voronoi_volume_A3": 14.1, "from_the_nearest_W_site_A": 1.12, "Bader_charge_e": -0.31}, "host_atoms_well_off_their_sites": 2, "over_the_lowest_form_eV": {"r²SCAN": 0.0}}, {"form": "B", "W_atom_farthest_off_a_site": {"neighbours_A": {"W": [2.23, 2.29, 2.51, 2.63, 2.64, 2.77, 2.78]}, "next_atom_beyond_those_A": 3.04, "Voronoi_volume_A3": 14.1, "from_the_nearest_W_site_A": 1.12, "Bader_charge_e": -0.31}, "host_atoms_well_off_their_sites": 2, "over_the_lowest_form_eV": {"r²SCAN": 0.0}}, {"form": "C", "W_atom_farthest_off_a_site": {"neighbours_A": {"W": [2.23, 2.29, 2.51, 2.63, 2.65, 2.76, 2.78]}, "next_atom_beyond_those_A": 3.02, "Voronoi_volume_A3": 14.1, "from_the_nearest_W_site_A": 1.12, "Bader_charge_e": -0.31}, "host_atoms_well_off_their_sites": 2, "over_the_lowest_form_eV": {"r²SCAN": 0.0}}], "formation_energy_eV": {"r²SCAN": 11.02, "PBEsol": 10.66, "RPBE": 10.24}, "main_hops": [{"hop": 1, "between_forms": ["C", "C"], "atoms_that_move_A": [["W", 1.17], ["W", 1.17], ["W", 0.89], ["W", 0.89]], "W_at_the_top": {"neighbours_A": {"W": [2.27, 2.27, 2.57, 2.57, 2.7, 2.7, 2.83, 2.84]}, "next_atom_beyond_those_A": 3.3, "Voronoi_volume_A3": 14.1, "Bader_charge_e": -0.35}, "top_over_its_two_ends_eV": {"r²SCAN": [0.07, 0.07]}, "top_over_the_lowest_form_eV": {"r²SCAN": 0.07}}], "lowest_route_in_any_direction": {"hops_in_a_repeat": 2, "repeat_A": 10.98, "highest_hop": 1, "migration_barrier_eV": {"r²SCAN": 0.07, "PBEsol": 0.03, "RPBE": 0.05}}}], "at_the_boundary": [{"defect": "the W vacancy", "searched": {"PET-MAD": {"starts": 20, "forms": 5, "paths": 22}, "r²SCAN": {"forms": 5, "paths": 2}}, "forms": [{"form": "A", "emptiest_W_site_before_it_was_emptied": {"height_A": 1.37, "neighbours_A": {"W": [2.72, 2.73, 2.73, 2.74, 2.74, 2.74, 2.79, 2.79, 3.15, 3.16, 3.16, 3.19, 3.19]}, "next_atom_beyond_those_A": 3.88, "Voronoi_volume_A3": 16.2}, "nearest_atom_to_that_site_now_A": 2.6, "over_the_lowest_form_eV": {"r²SCAN": 0.0}}, {"form": "B", "emptiest_W_site_before_it_was_emptied": {"height_A": 2.63, "neighbours_A": {"W": [2.73, 2.73, 2.74, 2.74, 2.74, 2.75, 2.75, 2.78, 3.16, 3.16, 3.16, 3.16, 3.17, 3.21]}, "next_atom_beyond_those_A": 4.47, "Voronoi_volume_A3": 15.9}, "nearest_atom_to_that_site_now_A": 2.66, "over_the_lowest_form_eV": {"r²SCAN": 0.57}}, {"form": "C", "emptiest_W_site_before_it_was_emptied": {"height_A": 3.93, "neighbours_A": {"W": [2.72, 2.74, 2.74, 2.74, 2.74, 2.74, 2.75, 2.75, 3.15, 3.16, 3.16, 3.16, 3.17, 3.17]}, "next_atom_beyond_those_A": 4.46, "Voronoi_volume_A3": 15.8}, "nearest_atom_to_that_site_now_A": 2.67, "over_the_lowest_form_eV": {"r²SCAN": 0.63}}, {"form": "D", "emptiest_W_site_before_it_was_emptied": {"height_A": 0.0, "neighbours_A": {"W": [2.74, 2.74, 2.78, 2.78, 2.79, 2.79, 2.79, 2.79, 3.19, 3.19, 3.19, 3.19, 3.21, 3.21]}, "next_atom_beyond_those_A": 4.48, "Voronoi_volume_A3": 16.5}, "nearest_atom_to_that_site_now_A": 2.62, "over_the_lowest_form_eV": {"r²SCAN": 0.85}}, {"form": "E", "emptiest_W_site_before_it_was_emptied": {"height_A": 2.63, "neighbours_A": {"W": [2.73, 2.73, 2.74, 2.74, 2.74, 2.75, 2.75, 2.78, 3.16, 3.16, 3.16, 3.16, 3.17, 3.21]}, "next_atom_beyond_those_A": 4.47, "Voronoi_volume_A3": 15.9}, "nearest_atom_to_that_site_now_A": 1.58, "host_atoms_well_off_their_sites": 1, "over_the_lowest_form_eV": {"r²SCAN": 1.35}}], "formation_energy_eV": {"r²SCAN": 3.13, "PBEsol": 3.08, "RPBE": 2.86}, "main_hops": [{"hop": 1, "between_forms": ["A", "A"], "atoms_that_move_A": [["W", 2.66]], "W_at_the_top": {"height_A": 1.3, "neighbours_A": {"W": [2.66, 2.67, 2.67, 2.8, 2.8, 2.81, 3.09, 3.12, 3.12]}, "next_atom_beyond_those_A": 3.55, "Voronoi_volume_A3": 19.5, "Bader_charge_e": 0.09}, "top_over_its_two_ends_eV": {"r²SCAN": [1.47, 1.47]}, "top_over_the_lowest_form_eV": {"r²SCAN": 1.47}}, {"hop": 2, "between_forms": ["A", "B"], "atoms_that_move_A": [["W", 2.63]], "W_at_the_top": {"height_A": 1.79, "neighbours_A": {"W": [2.66, 2.68, 2.7, 2.72, 2.72, 2.75]}, "next_atom_beyond_those_A": 3.16, "Voronoi_volume_A3": 19.5, "Bader_charge_e": 0.08}, "top_over_its_two_ends_eV": {"r²SCAN": [1.72, 1.15]}, "top_over_the_lowest_form_eV": {"r²SCAN": 1.72}}], "lowest_route_along_[1-10]": {"hops_in_a_repeat": 2, "repeat_A": {"[1-10]": 4.48, "[11-1]": 0.0}, "highest_hop": 2, "migration_barrier_eV": {"r²SCAN": 1.72, "PBEsol": 1.6, "RPBE": 1.53}}, "lowest_route_along_[11-1]": {"hops_in_a_repeat": 1, "repeat_A": {"[1-10]": 0.0, "[11-1]": 2.74}, "highest_hop": 1, "migration_barrier_eV": {"r²SCAN": 1.47, "PBEsol": 1.37, "RPBE": 1.32}}}, {"defect": "the W interstitial", "searched": {"PET-MAD": {"starts": 74, "forms": 8, "paths": 171}, "r²SCAN": {"forms": 8, "paths": 12, "further_tops_looked_at": 18}}, "forms": [{"form": "A", "W_atom_farthest_off_a_site": {"height_A": 1.15, "neighbours_A": {"W": [2.36, 2.37]}, "next_atom_beyond_those_A": 2.69, "Voronoi_volume_A3": 14.9, "from_the_nearest_W_site_A": 1.23, "Bader_charge_e": -0.17}, "host_atoms_well_off_their_sites": 3, "over_the_lowest_form_eV": {"r²SCAN": 0.0}}, {"form": "B", "W_atom_farthest_off_a_site": {"height_A": 0.16, "neighbours_A": {"W": [2.25, 2.4, 2.42, 2.5, 2.5, 2.67, 2.8]}, "next_atom_beyond_those_A": 3.1, "Voronoi_volume_A3": 13.8, "from_the_nearest_W_site_A": 1.33, "Bader_charge_e": -0.41}, "host_atoms_well_off_their_sites": 2, "over_the_lowest_form_eV": {"r²SCAN": 1.07}}, {"form": "C", "W_atom_farthest_off_a_site": {"height_A": 0.8, "neighbours_A": {"W": [2.28, 2.3, 2.49, 2.52, 2.62]}, "next_atom_beyond_those_A": 2.87, "Voronoi_volume_A3": 14.4, "from_the_nearest_W_site_A": 1.46, "Bader_charge_e": -0.27}, "host_atoms_well_off_their_sites": 2, "over_the_lowest_form_eV": {"r²SCAN": 1.41}}, {"form": "D", "W_atom_farthest_off_a_site": {"height_A": 0.03, "neighbours_A": {"W": [2.29, 2.3, 2.54, 2.57, 2.66, 2.67, 2.78, 2.79]}, "next_atom_beyond_those_A": 3.46, "Voronoi_volume_A3": 14.2, "from_the_nearest_W_site_A": 1.57, "Bader_charge_e": -0.42}, "host_atoms_well_off_their_sites": 1, "over_the_lowest_form_eV": {"r²SCAN": 1.46}}, {"form": "E", "W_atom_farthest_off_a_site": {"height_A": 0.34, "neighbours_A": {"W": [2.27, 2.27, 2.55, 2.63, 2.63, 2.75, 2.75]}, "next_atom_beyond_those_A": 3.14, "Voronoi_volume_A3": 14.3, "from_the_nearest_W_site_A": 1.32, "Bader_charge_e": -0.27}, "host_atoms_well_off_their_sites": 2, "over_the_lowest_form_eV": {"r²SCAN": 1.53}}, {"form": "F", "W_atom_farthest_off_a_site": {"height_A": 0.12, "neighbours_A": {"W": [2.24, 2.37, 2.45, 2.46, 2.6, 2.71, 2.73, 2.94]}, "next_atom_beyond_those_A": 3.45, "Voronoi_volume_A3": 13.8, "from_the_nearest_W_site_A": 1.29, "Bader_charge_e": -0.48}, "host_atoms_well_off_their_sites": 2, "over_the_lowest_form_eV": {"r²SCAN": 1.82}}, {"form": "G", "W_atom_farthest_off_a_site": {"height_A": 1.04, "neighbours_A": {"W": [2.26, 2.32, 2.48, 2.59, 2.6, 2.7, 2.78]}, "next_atom_beyond_those_A": 3.21, "Voronoi_volume_A3": 14.2, "from_the_nearest_W_site_A": 1.27, "Bader_charge_e": -0.38}, "host_atoms_well_off_their_sites": 2, "over_the_lowest_form_eV": {"r²SCAN": 1.9}}], "formation_energy_eV": {"r²SCAN": 7.57, "PBEsol": 7.46, "RPBE": 7.21}, "main_hops": [{"hop": 1, "between_forms": ["A", "A"], "atoms_that_move_A": [["W", 0.55]], "W_at_the_top": {"height_A": 1.45, "neighbours_A": {"W": [2.29, 2.34, 2.61, 2.71, 2.71, 2.88, 2.88, 2.93, 2.93, 2.94]}, "next_atom_beyond_those_A": 3.37, "Voronoi_volume_A3": 14.6, "Bader_charge_e": -0.19}, "top": "Its higher end, as no barrier was found between the two.", "top_over_its_two_ends_eV": {"r²SCAN": [0.0, 0.0]}, "top_over_the_lowest_form_eV": {"r²SCAN": 0.0}}, {"hop": 2, "between_forms": ["B", "B"], "atoms_that_move_A": [["W", 0.57], ["W", 0.57]], "W_at_the_top": {"height_A": 0.23, "neighbours_A": {"W": [2.25, 2.35, 2.48, 2.51, 2.66, 2.75, 2.84]}, "next_atom_beyond_those_A": 3.12, "Voronoi_volume_A3": 14.3, "Bader_charge_e": -0.33}, "top_over_its_two_ends_eV": {"r²SCAN": [0.13, 0.13]}, "top_over_the_lowest_form_eV": {"r²SCAN": 1.2}}, {"hop": 3, "between_forms": ["A", "B"], "atoms_that_move_A": [["W", 1.44], ["W", 1.12], ["W", 0.89], ["W", 0.84]], "W_at_the_top": {"height_A": 0.52, "neighbours_A": {"W": [2.3, 2.37, 2.37, 2.55, 2.64, 2.68, 2.84]}, "next_atom_beyond_those_A": 3.12, "Voronoi_volume_A3": 14.3, "Bader_charge_e": -0.31}, "top_over_its_two_ends_eV": {"r²SCAN": [1.43, 0.37]}, "top_over_the_lowest_form_eV": {"r²SCAN": 1.43}}], "lowest_route_along_[1-10]": {"hops_in_a_repeat": 3, "repeat_A": {"[1-10]": 4.48, "[11-1]": 0.0}, "highest_hop": 3, "migration_barrier_eV": {"r²SCAN": 1.43, "PBEsol": 1.32, "RPBE": 1.24}}, "lowest_route_along_[11-1]": {"hops_in_a_repeat": 1, "repeat_A": {"[1-10]": 0.0, "[11-1]": 2.74}, "highest_hop": 1, "migration_barrier_eV": {"r²SCAN": 0.0, "PBEsol": 0.0, "RPBE": 0.0}}}], "result": {"in the perfect crystal": {"carried_in_r²SCAN_by": "the W vacancy", "activation_energy_eV": {"r²SCAN": 5.49, "PBEsol": 5.15, "RPBE": 4.87}}, "along [1-10]": {"carried_in_r²SCAN_by": "the W vacancy", "activation_energy_eV": {"r²SCAN": 4.85, "PBEsol": 4.69, "RPBE": 4.39}}, "along [11-1]": {"carried_in_r²SCAN_by": "the W vacancy", "activation_energy_eV": {"r²SCAN": 4.6, "PBEsol": 4.45, "RPBE": 4.17}}, "easiest_direction_less_the_perfect_crystal_eV": {"r²SCAN": -0.89, "PBEsol": -0.69, "RPBE": -0.7}, "agreement": "The methods agree on the sign. In r²SCAN, PBEsol and RPBE the activation energy is lower along the boundary. They span 0.20 eV, or 22% of the largest.", "log10_rates": {"about": "The common logarithm of (kT/h) exp(−E/kT), per second, with that activation energy as E. The prefactor is assumed, and entropies and correlation are left out, so it may be off by a few powers of ten.", "at_100_C": {"easiest direction": {"r²SCAN": -49.2, "PBEsol": -47.2, "RPBE": -43.4, "spread": 5.8}, "perfect crystal": {"r²SCAN": -61.3, "PBEsol": -56.7, "RPBE": -52.9, "spread": 8.4}}, "at_400_C": {"easiest direction": {"r²SCAN": -21.3, "PBEsol": -20.2, "RPBE": -18.1, "spread": 3.2}, "perfect crystal": {"r²SCAN": -28.0, "PBEsol": -25.4, "RPBE": -23.3, "spread": 4.7}}}}, "structures": {"of": "the W vacancy, at the boundary, relaxed in r²SCAN", "cell_A": [[8.9633, 0.0, 0.0], [4.4816, 8.2333, 0.0], [0.0, 0.0, 26.0521]], "boundary_at_z_A": 13.03, "symbols": "W W W W W W W W W W W W W W W W W W W W W W W W W W W W W W W W W W W W W W W W W W W W W W W W W W W W W W W W W W W W W W W W W W W W W W W W W W W W W W W W W W W W W W W W W W W W W W W W W W W W W W W W W W W W W W W W W W W W W W W", "lowest_form_A": [[0.0, 0.48, 0.0], [2.24, 2.29, 1.37], [2.24, 2.29, 24.68], [4.48, 0.48, 0.0], [6.72, 2.29, 1.37], [6.72, 2.29, 24.68], [4.48, 3.22, 0.0], [6.72, 5.03, 1.37], [6.72, 5.03, 24.68], [4.48, 5.97, 0.0], [6.72, 7.78, 1.37], [6.72, 7.78, 24.68], [8.96, 3.22, 0.0], [11.2, 5.03, 1.37], [11.2, 5.03, 24.68], [8.96, 5.97, 0.0], [11.2, 7.78, 1.37], [11.2, 7.78, 24.68], [0.0, 1.38, 2.64], [2.24, 0.45, 3.94], [0.0, 2.28, 5.23], [2.24, 1.37, 6.52], [0.0, 0.46, 7.83], [2.24, 2.26, 9.13], [0.02, 1.34, 10.42], [-0.01, 2.27, 13.0], [2.25, 0.48, 14.26], [0.02, 1.37, 15.64], [2.24, 2.3, 16.92], [0.0, 0.47, 18.22], [2.24, 1.38, 19.52], [0.0, 2.29, 20.82], [2.24, 0.46, 22.11], [0.0, 1.38, 23.41], [4.48, 1.38, 2.64], [6.72, 0.45, 3.94], [4.48, 2.28, 5.23], [6.72, 1.36, 6.53], [4.48, 0.46, 7.83], [6.72, 2.28, 9.11], [4.46, 1.34, 10.42], [6.73, 0.44, 11.64], [4.5, 2.27, 13.0], [6.73, 0.47, 14.38], [4.47, 1.37, 15.64], [6.73, 2.3, 16.94], [4.48, 0.47, 18.22], [6.72, 1.38, 19.52], [4.48, 2.29, 20.82], [6.72, 0.46, 22.12], [4.48, 1.38, 23.41], [4.48, 4.12, 2.64], [6.72, 3.19, 3.94], [4.49, 5.03, 5.23], [6.72, 4.11, 6.53], [4.48, 3.2, 7.82], [6.72, 5.03, 9.11], [4.48, 4.1, 10.4], [6.73, 3.22, 11.66], [4.49, 5.02, 13.02], [6.73, 3.2, 14.39], [4.49, 4.12, 15.65], [6.73, 5.05, 16.94], [4.48, 3.21, 18.23], [6.72, 4.12, 19.52], [4.48, 5.04, 20.82], [6.72, 3.2, 22.11], [4.48, 4.13, 23.42], [4.48, 6.87, 2.64], [6.72, 5.94, 3.94], [4.48, 7.77, 5.23], [6.72, 6.86, 6.54], [4.48, 5.94, 7.82], [6.72, 7.78, 9.13], [4.5, 6.85, 10.41], [6.73, 5.98, 11.65], [4.49, 7.76, 13.02], [6.73, 5.97, 14.37], [4.49, 6.87, 15.63], [6.73, 7.79, 16.91], [4.49, 5.96, 18.23], [6.72, 6.87, 19.52], [4.48, 7.78, 20.82], [6.72, 5.94, 22.11], [4.48, 6.87, 23.41], [8.96, 4.12, 2.64], [11.2, 3.2, 3.94], [8.96, 5.03, 5.23], [11.2, 4.11, 6.53], [8.97, 3.2, 7.82], [11.21, 5.03, 9.11], [8.97, 4.1, 10.4], [11.21, 3.15, 11.66], [8.96, 5.02, 13.02], [11.21, 3.22, 14.37], [8.97, 4.12, 15.65], [11.21, 5.05, 16.94], [8.97, 3.21, 18.23], [11.21, 4.12, 19.52], [8.96, 5.04, 20.82], [11.2, 3.2, 22.11], [8.96, 4.13, 23.42], [8.96, 6.87, 2.64], [11.2, 5.94, 3.94], [8.96, 7.77, 5.23], [11.2, 6.85, 6.52], [8.97, 5.94, 7.82], [11.21, 7.77, 9.11], [8.94, 6.85, 10.41], [11.21, 5.91, 11.67], [8.96, 7.76, 13.02], [11.21, 5.96, 14.39], [8.96, 6.87, 15.63], [11.21, 7.79, 16.94], [8.96, 5.96, 18.23], [11.21, 6.87, 19.53], [8.96, 7.78, 20.82], [11.2, 5.94, 22.11], [8.96, 6.87, 23.41]], "top_of_the_easiest_route_A": [[0.0, 0.48, 0.0], [2.24, 2.29, 1.37], [2.24, 2.29, 24.68], [4.48, 0.48, 0.0], [6.72, 2.29, 1.37], [6.72, 2.29, 24.68], [4.48, 3.22, 0.0], [6.72, 5.03, 1.37], [6.72, 5.03, 24.68], [4.48, 5.97, 0.0], [6.72, 7.78, 1.37], [6.72, 7.78, 24.68], [8.96, 3.22, 0.0], [11.2, 5.03, 1.37], [11.2, 5.03, 24.68], [8.96, 5.97, 0.0], [11.2, 7.78, 1.37], [11.2, 7.78, 24.68], [-0.0, 1.37, 2.64], [2.24, 0.44, 3.94], [-0.0, 2.27, 5.22], [2.24, 1.35, 6.52], [-0.0, 0.43, 7.82], [2.24, 2.22, 9.14], [0.02, 1.3, 10.42], [-0.01, 2.28, 13.0], [2.25, 0.54, 14.35], [0.01, 1.41, 15.65], [2.24, 2.34, 16.93], [0.01, 0.5, 18.23], [2.24, 1.4, 19.52], [0.0, 2.31, 20.82], [2.24, 0.47, 22.11], [0.0, 1.39, 23.41], [4.48, 1.37, 2.64], [6.72, 0.44, 3.94], [4.49, 2.27, 5.22], [6.72, 1.35, 6.53], [4.49, 0.43, 7.82], [6.72, 2.26, 9.11], [4.46, 1.3, 10.42], [6.73, 0.47, 11.65], [4.5, 2.29, 13.0], [6.73, 0.5, 14.39], [4.48, 1.41, 15.65], [6.73, 2.33, 16.94], [4.48, 0.5, 18.23], [6.72, 1.4, 19.53], [4.48, 2.31, 20.82], [6.72, 0.47, 22.12], [4.48, 1.39, 23.41], [4.48, 4.12, 2.64], [6.72, 3.18, 3.94], [4.48, 5.01, 5.23], [6.72, 4.1, 6.54], [4.48, 3.17, 7.82], [6.72, 5.02, 9.17], [4.5, 4.07, 10.4], [6.73, 3.19, 11.64], [4.53, 5.06, 12.99], [6.73, 3.26, 14.38], [4.49, 4.16, 15.62], [6.73, 5.08, 16.92], [4.48, 3.24, 18.23], [6.72, 4.15, 19.52], [4.48, 5.05, 20.82], [6.72, 3.21, 22.11], [4.48, 4.13, 23.42], [4.48, 6.86, 2.64], [6.72, 5.92, 3.94], [4.48, 7.75, 5.22], [6.72, 6.84, 6.52], [4.48, 5.91, 7.82], [6.72, 7.72, 9.07], [4.46, 6.81, 10.4], [6.73, 7.78, 11.73], [4.41, 7.79, 13.05], [6.73, 6.02, 14.27], [4.5, 6.9, 15.65], [6.73, 7.82, 16.92], [4.49, 5.98, 18.22], [6.72, 6.89, 19.52], [4.48, 7.79, 20.82], [6.72, 5.96, 22.11], [4.48, 6.88, 23.42], [8.96, 4.12, 2.64], [11.2, 3.18, 3.94], [8.96, 5.01, 5.23], [11.2, 4.08, 6.53], [8.97, 3.17, 7.82], [11.2, 4.98, 9.11], [8.96, 4.07, 10.4], [11.21, 3.1, 11.66], [8.92, 5.06, 12.99], [11.21, 3.28, 14.36], [8.96, 4.16, 15.62], [11.21, 5.08, 16.94], [8.97, 3.24, 18.23], [11.21, 4.14, 19.53], [8.96, 5.05, 20.82], [11.2, 3.21, 22.11], [8.96, 4.13, 23.42], [8.96, 6.86, 2.64], [11.2, 5.92, 3.94], [8.96, 7.75, 5.22], [11.2, 6.83, 6.52], [8.96, 5.91, 7.82], [11.21, 7.74, 9.1], [8.99, 6.81, 10.4], [11.21, 5.88, 11.67], [9.04, 7.79, 13.05], [11.21, 5.99, 14.4], [8.96, 6.9, 15.65], [11.21, 7.82, 16.95], [8.96, 5.98, 18.22], [11.21, 6.89, 19.53], [8.96, 7.8, 20.82], [11.2, 5.96, 22.12], [8.96, 6.88, 23.42]]}, "run_times": ["search for forms and paths on the learned potential PET-MAD, 4 runs (119 to 129 atoms): 28 to 673 s each on 16 vCPUs (AMD EPYC, Intel Xeon).", "r²SCAN relaxations of forms, paths and saddles in the DFT code, 42 runs (119 to 129 atoms): 114 to 8,693 s each on 8 vCPUs (AMD EPYC, AMD EPYC 9755, Intel Xeon, Intel Xeon 6975P-C).", "search for forms and paths on the learned potential PET-MAD, 37 runs (119 to 129 atoms): 2 to 5,157 s each on 8 vCPUs (AMD EPYC, AMD EPYC 9755, Intel Xeon).", "r²SCAN single point, with a search for lower electronic states, in the DFT code, 9 runs (119 to 128 atoms): 241 to 1,097 s each on 16 vCPUs (AMD EPYC, Intel Xeon, Intel Xeon Platinum 8375C).", "PBEsol stresses of the perfect crystal, for its lattice, in the DFT code (1 atoms): 4 s on 16 vCPUs (AMD EPYC).", "PBEsol single point, with a search for lower electronic states, in the DFT code, 7 runs (119 to 129 atoms): 17 to 25 s each on one H100.", "RPBE stresses of the perfect crystal, for its lattice, in the DFT code (1 atoms): 5 s on 16 vCPUs (AMD EPYC).", "RPBE single point, with a search for lower electronic states, in the DFT code, 8 runs (119 to 129 atoms): 14 to 25 s each on one H100.", "r²SCAN relaxations of forms, paths and saddles in the DFT code, 2 runs (121 atoms): 1,972 to 2,875 s each on 32 vCPUs (AMD EPYC, Intel Xeon).", "r²SCAN single point, with a search for lower electronic states, in the DFT code, 11 runs (121 to 129 atoms): 32 to 43 s each on one H100.", "PBEsol single point, with a search for lower electronic states, in the DFT code, 2 runs (120 to 128 atoms): 88 to 232 s each on 16 vCPUs (AMD EPYC).", "RPBE single point, with a search for lower electronic states, in the DFT code, 2 runs (120 to 128 atoms): 81 to 228 s each on 16 vCPUs (AMD EPYC).", "r²SCAN single point, with a search for lower electronic states, in the DFT code, 4 runs (127 to 129 atoms): 28 to 35 s each on one H200.", "PBEsol single point, with a search for lower electronic states, in the DFT code, 3 runs (127 to 129 atoms): 13 to 17 s each on one H200.", "r²SCAN relaxations of forms, paths and saddles in the DFT code, 8 runs (129 atoms): 10 to 138 s each on one H100.", "force constants on the learned potential PET-MAD, from which DFT's optimiser starts, 3 runs (129 atoms): 36 to 66 s each on 8 vCPUs (AMD EPYC 9755).", "RPBE single point, with a search for lower electronic states, in the DFT code, 2 runs (129 atoms): 13 to 16 s each on one H200."]}